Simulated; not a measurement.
{"property": "how strain changes a point defect's energies", "host": "4H-SiC", "formula": "SiC", "defect": "As on a site of Si paired with S on a site of C", "symbol": "As_Si–S_C", "method": "Plane-wave PAW DFT, in a supercell of 400 sites with one k-point at Γ, Gaussian smearing of 0.01 eV and no symmetry, at 0 K and without vibrations, dispersion or spin–orbit coupling. Each charge starts from its own lowest site, structure and spin, which a search of many sites, rebonded shapes and random moves had found in r²SCAN and HSE06, without strain and with an older build. HSE06 relaxed the atoms to 0.005 eV/Å without strain, and to 0.01 at each strain of the series. DD-r²SCAN and r²SCAN each moved the atoms again, without strain. Each method has its own lattice and elastic constants, and its cutoff's middle is 390 eV in HSE06, 450 eV in DD-r²SCAN and 450 eV in r²SCAN. DD-r²SCAN is a dielectric-dependent global hybrid on r²SCAN, whose 15.1% of exact exchange is the inverse of r²SCAN's optical permittivity. G₀W₀ gives only the slope of the host's gap, on r²SCAN's orbitals and lattice and among 6×6×2 k-points. Each relaxed cell was searched for lower electronic states, with an open shell's net spin held. A strained one starts from the unstrained structure and magnetic order, so another form may come lower under strain. Dipoles come from the stress less the perfect supercell's, averaged over the defect's own symmetry. Charged formation energies have Kumagai and Oba's correction, with r²SCAN's static permittivity and its slope in the strain. Their dipoles take the band edge's own slope, in place of the program's estimated offset.", "known_error": "Against measurements, and as a share of their mean size, HSE06 missed the volumes of 12 dopants in Si, Ge, GaAs and diamond by 20% on average, the pressure shifts of 16 levels in Si, Ge, GaAs and InP by 19%, and the traceless dipoles of 6 defects in Si and diamond by 26%, with every clear sign right. Most of those levels' shifts are largely the band's own. No other host was checked, and so no oxide or nitride.", "definitions": "Strain and stress are positive in tension. The conventional cell's a lies along x and its b in the plane of x and y, and tensors are listed as xx, yy, zz, yz, xz and xy. The elastic dipole is minus the formation energy's slope in the strain, with the atoms' chemical potentials fixed. The relaxation volume is that energy's slope in the pressure, where 1 Å³ is 6.24 meV/GPa. It's the crystal's change of volume at a fixed number of sites. An atom's listed neighbours are only its nearest, and may leave out bonds that are over about a tenth longer. A charged defect's values depend on where its electrons go, and have the Fermi level tied to the valence band's top unless they name the conduction band. Where a strain splits either edge, dipoles and slopes take its mean, while the series takes the highest valence state and the lowest conduction one. Under biaxial strain the crystal is a film on the named plane with a free face, and under uniaxial stress a bar along the named direction with free sides, both by linear elasticity. Slopes are for the printed orientation under each equivalent plane or direction. The series takes at each sign the one that lowers the energy most, as if the defect could turn. Each charge is oriented and turned by itself, so the difference of two charges' printed slopes needn't be a level's. The values hold only for the printed form and its copies under the host's symmetry. Any form on an unlike site or along an unlike bond (basal instead of along c, or the reverse) wasn't strained, though it can lie close in energy and have slopes of the other sign.", "notes": ["At the charge +3: In the search this pair lay above its separated parts at every Fermi level, so it isn't bound, and would last only while they can't move.", "At the charge +2: In the search this pair lay above its separated parts at every Fermi level, so it isn't bound, and would last only while they can't move."], "host_crystal": {"space_group": "P6_3mc", "a_b_c_Å": {"HSE06": [3.073, 3.073, 10.056], "DD-r²SCAN": [3.069, 3.069, 10.048], "r²SCAN": [3.078, 3.078, 10.077]}, "volume_per_atom_Å3": {"HSE06": 10.28, "DD-r²SCAN": 10.25, "r²SCAN": 10.33}, "bulk_modulus_GPa": {"HSE06": 233, "DD-r²SCAN": 235, "r²SCAN": 227}, "elastic_constants_in_HSE06_GPa": {"C11": 528, "C12": 115, "C13": 58, "C33": 577, "C44": 171, "C66": 207}, "band_gap_eV": {"HSE06": 3.15, "DD-r²SCAN": 3.51, "r²SCAN": 2.61}, "gap_under_pressure_meV_per_GPa": {"HSE06": 2.4, "DD-r²SCAN": 3.0, "r²SCAN": 2.2, "G₀W₀": 4.4}, "dipole_to_add_per_unit_charge_for_the_conduction_band_in_HSE06_eV": [-2.6, -2.6, 6.7, 0.0, 0.0, 0.0]}, "states": [{"charge": 3, "net_spin_μB": 0, "structure_in_HSE06": {"point_group_within_0.1_Å": "m", "in_words": "One As has 3 C at 1.88 to 1.89 Å and 1 S at 2.22 Å, and lies 0.26 Å from a site of Si, which in the perfect crystal has 4 neighbours at a mean 1.89 Å. One S has 3 Si at 2.19 to 2.22 Å and 1 As at 2.22 Å, and lies on a site of C, which in the perfect crystal has 4 neighbours at a mean 1.88 Å. The host's other largest moves are Si by 0.41 Å, Si by 0.32 Å and Si by 0.32 Å.", "nearest_atoms_Å": ["As 0.90 0.52 0.39", "S -0.90 -0.52 -0.39", "C 2.29 -0.51 -0.34", "C 0.70 2.24 -0.34", "C 0.70 0.41 2.27", "Si -0.85 -2.56 0.41", "Si -2.65 0.54 0.41", "Si -0.85 -0.49 -2.61"]}, "Bader_charges_and_volumes_in_HSE06": "As +1.43 e and 11.0 Å³; S -1.33 e and 18.8 Å³; the perfect host's C -2.87 e and 16.3 Å³; the perfect host's Si +2.87 e and 4.3 Å³", "elastic_dipole_eV": {"HSE06": [21.4, 21.6, 8.0, -0.1, -0.1, -0.2], "DD-r²SCAN": [21.8, 21.9, 8.1, -0.1, -0.1, -0.1], "r²SCAN": [22.1, 22.2, 8.3, -0.1, -0.1, -0.1]}, "relaxation_volume_Å3": {"HSE06": 11.7, "DD-r²SCAN": 11.7, "r²SCAN": 12.4}, "relaxation_volume_with_the_Fermi_level_at_the_conduction_band_Å3": {"HSE06": 12.8, "DD-r²SCAN": 13.2, "r²SCAN": 13.4}, "slopes_of_the_formation_energy": {"meV_per_%_of_biaxial_strain": {"(0 0 1)": {"HSE06": -415, "DD-r²SCAN": -422, "r²SCAN": -428}}, "meV_per_%_of_strain_under_uniaxial_stress": {"[1 0 0], [1 1 0]": {"HSE06": -163, "DD-r²SCAN": -167, "r²SCAN": -170}, "[0 1 0]": {"HSE06": -166, "DD-r²SCAN": -170, "r²SCAN": -173}}}}, {"charge": 2, "net_spin_μB": 1, "structure_in_HSE06": {"point_group_within_0.04_Å": "3m", "in_words": "One As has 3 C at 1.88 Å, and lies 0.59 Å from a site of Si, which in the perfect crystal has 4 neighbours at a mean 1.89 Å. One S has 3 Si at 2.16 Å and 1 As at 2.48 Å, and lies on a site of C, which in the perfect crystal has 4 neighbours at a mean 1.88 Å. The largest moments, in μB, are 0.34 on As.", "nearest_atoms_Å": ["As 0.00 0.00 -1.24", "S 0.00 0.00 1.24", "C 1.63 -0.94 -1.33", "C 0.00 1.88 -1.33", "C -1.63 -0.94 -1.33", "Si 1.76 -1.01 1.97", "Si -1.76 -1.01 1.97", "Si 0.00 2.03 1.97"]}, "Bader_charges_and_volumes_in_HSE06": "As +1.10 e and 11.9 Å³; S -1.49 e and 19.6 Å³", "elastic_dipole_eV": {"HSE06": [21.2, 21.2, 15.2, 0.0, 0.0, 0.0], "DD-r²SCAN": [21.4, 21.4, 15.5, 0.0, 0.0, 0.0], "r²SCAN": [21.6, 21.6, 15.2, 0.0, 0.0, 0.0]}, "relaxation_volume_Å3": {"HSE06": 13.2, "DD-r²SCAN": 13.3, "r²SCAN": 13.7}, "relaxation_volume_with_the_Fermi_level_at_the_conduction_band_Å3": {"HSE06": 13.9, "DD-r²SCAN": 14.2, "r²SCAN": 14.5}, "slopes_of_the_formation_energy": {"meV_per_%_of_biaxial_strain": {"(0 0 1)": {"HSE06": -393, "DD-r²SCAN": -401, "r²SCAN": -405}}, "meV_per_%_of_strain_under_uniaxial_stress": {"[1 0 0], [1 1 0], [0 1 0]": {"HSE06": -156, "DD-r²SCAN": -160, "r²SCAN": -162}}}}, {"charge": 1, "net_spin_μB": 0, "structure_in_HSE06": {"point_group_within_0.1_Å": "3m", "in_words": "One As has 3 C at 1.91 Å and 3 Si at 2.51 Å, and lies 0.81 Å from a site of Si, which in the perfect crystal has 4 neighbours at a mean 1.89 Å. One S has 3 Si at 2.14 Å, and lies on a site of C, which in the perfect crystal has 4 neighbours at a mean 1.88 Å.", "nearest_atoms_Å": ["As 0.00 0.00 -1.33", "S 0.00 0.00 1.34", "C 1.65 -0.95 -1.19", "C -1.65 -0.95 -1.19", "C 0.00 1.90 -1.19", "Si 1.74 -1.00 2.09", "Si -1.74 -1.00 2.09", "Si 0.00 2.00 2.09", "Si 1.54 -0.89 -3.11", "Si -1.54 -0.89 -3.11", "Si 0.00 1.78 -3.11"]}, "Bader_charges_and_volumes_in_HSE06": "As +0.76 e and 12.3 Å³; S -1.55 e and 20.1 Å³", "elastic_dipole_eV": {"HSE06": [20.4, 20.4, 22.0, 0.0, 0.0, 0.0], "DD-r²SCAN": [20.6, 20.6, 22.5, 0.0, 0.0, 0.0], "r²SCAN": [20.8, 20.8, 21.8, 0.0, 0.0, 0.0]}, "relaxation_volume_Å3": {"HSE06": 14.4, "DD-r²SCAN": 14.5, "r²SCAN": 14.9}, "relaxation_volume_with_the_Fermi_level_at_the_conduction_band_Å3": {"HSE06": 14.8, "DD-r²SCAN": 15.0, "r²SCAN": 15.3}, "slopes_of_the_formation_energy": {"meV_per_%_of_biaxial_strain": {"(0 0 1)": {"HSE06": -365, "DD-r²SCAN": -372, "r²SCAN": -377}}, "meV_per_%_of_strain_under_uniaxial_stress": {"[1 0 0], [1 1 0], [0 1 0]": {"HSE06": -144, "DD-r²SCAN": -148, "r²SCAN": -151}}}}], "levels": [{"transition": "(+3/+2)", "notes": ["These charges' lowest forms are different centres, on unlike sites, along unlike axes or with their parts exchanged. So this level and its shifts hold only if the defect can move from one to the other."], "above_the_valence_band_eV": {"HSE06": 1.33, "DD-r²SCAN": 1.42, "r²SCAN": 0.88}, "growth_of_its_distance_from_the_valence_band_meV_per_GPa": {"HSE06": 9, "DD-r²SCAN": 10, "r²SCAN": 9}, "growth_of_its_distance_from_the_conduction_band_meV_per_GPa": {"HSE06": -7, "DD-r²SCAN": -7, "r²SCAN": -6}}, {"transition": "(+2/+1)", "above_the_valence_band_eV": {"HSE06": 1.42, "DD-r²SCAN": 1.59, "r²SCAN": 1.04}, "growth_of_its_distance_from_the_valence_band_meV_per_GPa": {"HSE06": 8, "DD-r²SCAN": 8, "r²SCAN": 7}, "growth_of_its_distance_from_the_conduction_band_meV_per_GPa": {"HSE06": -5, "DD-r²SCAN": -5, "r²SCAN": -5}}], "agreement_of_the_methods": "Each of the defect's volumes and slopes has 3 methods. Of the 17 that aren't close to zero, they agree on every sign, and their range is a median 4% of the largest size. They agree on the order of the charges' volumes.", "series_in_HSE06": {"hydrostatic_pressure": {"volume_change_%": [-1.5, 0.0, 1.5], "pressure_GPa": [3.6, 0.0, -3.38], "band_gap_eV": [3.154, 3.146, 3.137], "charge_+3": {"change_in_formation_energy_meV": [258, 0, -252], "the_same_at_the_conduction_band_meV": [283, 0, -279], "mean_distance_from_As_to_its_3_nearest_C_Å": [1.873, 1.881, 1.89], "mean_distance_from_S_to_its_3_nearest_Si_Å": [2.194, 2.205, 2.216]}, "charge_+2": {"change_in_formation_energy_meV": [290, 0, -284], "the_same_at_the_conduction_band_meV": [307, 0, -302], "mean_distance_from_As_to_its_3_nearest_C_Å": [1.876, 1.884, 1.893], "mean_distance_from_S_to_its_3_nearest_Si_Å": [2.147, 2.156, 2.166]}, "charge_+1": {"change_in_formation_energy_meV": [318, 0, -311], "the_same_at_the_conduction_band_meV": [326, 0, -320], "mean_distance_from_As_to_its_3_nearest_C_Å": [1.899, 1.909, 1.919], "mean_distance_from_S_to_its_3_nearest_Si_Å": [2.133, 2.142, 2.151]}, "(+3/+2)_between_different_centres_above_the_valence_band_eV": [1.366, 1.334, 1.302], "(+2/+1)_above_the_valence_band_eV": [1.45, 1.422, 1.395]}, "biaxial_strain_on_(0 0 1)": {"strain_%": [-2.0, -1.0, 0.0, 1.0, 2.0], "stress_GPa": [-13.71, -6.58, 0.0, 6.06, 11.62], "volume_change_per_unit_strain": 1.8, "band_gap_eV": [2.986, 3.073, 3.146, 3.145, 3.042], "rise_of_the_valence_top_beyond_its_mean_slope_meV": [14, 3, 0, 62, 158], "charge_+3": {"change_in_formation_energy_meV": [892, 431, 0, -225, -341], "the_same_at_the_conduction_band_meV": [413, 212, 0, -228, -652], "mean_distance_from_As_to_its_3_nearest_C_Å": [1.863, 1.872, 1.881, 1.891, 1.9], "mean_distance_from_S_to_its_3_nearest_Si_Å": [2.181, 2.193, 2.205, 2.217, 2.23]}, "charge_+2": {"change_in_formation_energy_meV": [825, 403, 0, -267, -463], "the_same_at_the_conduction_band_meV": [505, 257, 0, -269, -671], "mean_distance_from_As_to_its_3_nearest_C_Å": [1.851, 1.868, 1.884, 1.902, 1.921], "mean_distance_from_S_to_its_3_nearest_Si_Å": [2.125, 2.14, 2.156, 2.174, 2.191]}, "charge_+1": {"change_in_formation_energy_meV": [744, 369, 0, -304, -574], "the_same_at_the_conduction_band_meV": [584, 296, 0, -305, -678], "mean_distance_from_As_to_its_3_nearest_C_Å": [1.872, 1.89, 1.909, 1.929, 1.95], "mean_distance_from_S_to_its_3_nearest_Si_Å": [2.115, 2.128, 2.142, 2.157, 2.172]}, "(+3/+2)_between_different_centres_above_the_valence_band_eV": [1.267, 1.306, 1.334, 1.292, 1.211], "(+2/+1)_above_the_valence_band_eV": [1.342, 1.388, 1.422, 1.386, 1.312]}, "uniaxial_stress_along_[1 0 0]_unless_another_is_named": {"strain_%": [-1.0, 0.0, 1.0], "stress_GPa": [-5.12, 0.0, 4.87], "volume_change_per_unit_strain": 0.71, "band_gap_eV": [3.04, 3.146, 3.068], "rise_of_the_valence_top_beyond_its_mean_slope_meV": [55, 0, 50], "charge_+3": {"direction": ["[1 0 0]", null, "[0 1 0]"], "change_in_formation_energy_meV": [327, 0, -19], "the_same_at_the_conduction_band_meV": [9, 0, -253], "mean_distance_from_As_to_its_3_nearest_C_Å": [1.879, 1.881, 1.888], "mean_distance_from_S_to_its_3_nearest_Si_Å": [2.201, 2.205, 2.212]}, "charge_+2": {"change_in_formation_energy_meV": [264, 0, -58], "the_same_at_the_conduction_band_meV": [52, 0, -214], "mean_distance_from_As_to_its_3_nearest_C_Å": [1.878, 1.884, 1.891], "mean_distance_from_S_to_its_3_nearest_Si_Å": [2.15, 2.156, 2.163]}, "charge_+1": {"change_in_formation_energy_meV": [198, 0, -97], "the_same_at_the_conduction_band_meV": [92, 0, -175], "mean_distance_from_As_to_its_3_nearest_C_Å": [1.902, 1.909, 1.917], "mean_distance_from_S_to_its_3_nearest_Si_Å": [2.137, 2.142, 2.148]}, "(+3/+2)_between_different_centres_above_the_valence_band_eV": [1.271, 1.334, 1.295], "(+2/+1)_above_the_valence_band_eV": [1.356, 1.422, 1.383]}}, "run_times": ["HSE06 relaxation and search for lower states of the perfect supercell, in the DFT code (400 atoms): 36 s on one H200.", "HSE06 relaxation and search for lower states, in the DFT code, 3 runs (400 atoms): 34 to 39 s each on one H100.", "HSE06 relaxations and searches for lower states under strain of the perfect supercell, in the DFT code, 4 runs (400 atoms): 63 to 113 s each on one H200.", "HSE06 relaxations and searches for lower states under strain, in the DFT code, 3 runs (400 atoms): 219 to 266 s each on one H100.", "DD-r²SCAN relaxation and search for lower states of the perfect supercell, in the DFT code (400 atoms): 45 s on one H100.", "DD-r²SCAN relaxation and search for lower states, in the DFT code, 3 runs (400 atoms): 44 to 52 s each on one H100.", "r²SCAN relaxation and search for lower states of the perfect supercell, in the DFT code (400 atoms): 122 s on 16 vCPUs (AMD EPYC).", "r²SCAN relaxation and search for lower states, in the DFT code, 3 runs (400 atoms): 154 to 356 s each on 16 vCPUs (AMD EPYC 9755, Intel Xeon 6975P-C)."]}